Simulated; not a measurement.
{"title": "Cl dissolved in PtAl₂, between its sites and at its vacancies", "series": ["Cl in intermetallic compounds, at vacancies", "Cl in intermetallic compounds, between the sites", "Light impurities in PtAl₂, at Al vacancies", "Light impurities in PtAl₂, at Pt vacancies", "Light impurities in PtAl₂, between the sites"], "method": "Plane-wave PAW DFT in VASP 6.6.1, in a neutral periodic cell of the ideal crystal, of fixed size, with no spin–orbit coupling. The supercells have no spin, though PBEsol tested the guest's main structures for a moment. The learned potentials PET-OMat-S 1.0 and PET-MAD-S 1.6 proposed structures and shaped the optimiser's steps, and give none of the values. r²SCAN relaxed them with quicker settings: a coarse 2×2×2 k-mesh, a smearing of 0.2 eV, a cutoff of 400 eV, and softer PAW datasets, some with fewer semicore shells. Those also gave the guest's force constants, by central differences with the host held still. Its final energies are single points at 500 eV, with the recommended or harder datasets, on a 5×5×5 mesh in the coarse mesh's density (Harris's energy), extrapolated from a smearing of 0.1 eV to none. For those each structure was given any symmetry that it had within 0.1 Å, and stretched to those datasets' lattice, which was relaxed at 800 eV. r²SCAN+rVV10, PBEsol and RPBE gave single points at those structures on the coarse mesh, stretched to each one's own lattice (for r²SCAN+rVV10 only to first order, by the pressure), and take r²SCAN's correction for the mesh and its force constants. Each relaxed its own gases and elements.", "search": "Each potential relaxed the guest from starts all over the crystal and within 2.8 Å of each vacancy, and shook the lowest forms. Forms with a neighbour of another element in the vacancy, and the guest at that neighbour's site, were also sought. r²SCAN screened the unlike low ones by single points, and relaxed the likeliest. A lower form can be missed, and the guest meets no other defect or guest. Twenty random cases were searched again, harder and from another seed but with the same potentials. They gave no lower interstitial, and one trap that was 0.04 eV lower. ", "definitions": "A solution energy is that of putting one guest atom in the crystal, in the lowest form found, and is positive where that costs energy. It's static unless it has the zero-point energies, of the guest and the gas alone. At a vacancy the guest may take the empty site or lie beside it, and the removed atom joins its own pure element (face-centred cubic Al; face-centred cubic Pt), so those energies are lower in a crystal that is poor in that element, and the sites are not for one equilibrium. A binding energy is that gained when an interstitial guest meets a vacancy that is already there. A solubility is the guests per host atom in equilibrium with 1 bar of each named gas, for an ideal gas and guests that don't meet. Above about −2 it only says how far the guest's activity must fall for the solution to be dilute, and any compound that the guest forms with the host would cap it. Values at a temperature count the guest's own harmonic vibrations and its equivalent places, but not the host's vibrations, expansion, melting or changes of phase, which can be worth a decade or two. A relaxation volume is the defect's swelling of the crystal at a fixed shape: the rise in the cell's pressure times its volume, over the bulk modulus for an even scaling of the perfect crystal. A free crystal's can differ much where the crystal is anisotropic or its atoms shift under pressure, and a small one even in sign. The strain energy is roughly what the even swelling would release, and hasn't been taken off.", "known_errors": "We found no sound measurement for this sort of guest and host, so these values are unchecked. In tests, a still finer mesh moved solution and binding energies by up to 0.07 eV (6%) in eight cases, harder datasets at 600 eV by up to 0.04 eV (1%) in six, and a self-consistent density moved five solution energies by up to 0.03 eV (1%). Seventeen metals' vacancies were within 3% of a second program's. The fine mesh's own correction can be 0.6 eV (20 to 60%), so the other methods, which borrow it, aren't wholly independent. The cell's size wasn't tested. Relaxation volumes come from the coarse mesh, and were up to 12% off for five interstitials, and probably about 20% for copper's vacancy, though one doubtful test gave 50%.", "doubts": ["Some of these results are doubtful; see the notes after them."], "host": {"name": "PtAl₂", "structure": "fluorite", "space_group": "Fm-3m (225)", "r²SCAN lattice constants, Å": [5.902, 5.902, 5.902], "r²SCAN bulk modulus, under a uniform stretch with no relaxation, GPa": 143, "supercell": "96 sites, about 12 Å or more from their images", "formation energy, eV per atom": {"r²SCAN": -0.98, "r²SCAN+rVV10": -0.95, "PBEsol": -0.87, "RPBE": -0.89}, "r²SCAN mean Bader charges, e": {"Pt": -3.83, "Al": 1.91}}, "forms": {"as an interstitial": {"solution energy, eV": {"from Cl₂ gas": {"static": {"r²SCAN": 0.4, "r²SCAN+rVV10": 0.23, "PBEsol": 0.27, "RPBE": 0.84}, "with zero-point energies": {"r²SCAN": 0.4, "r²SCAN+rVV10": 0.24, "PBEsol": 0.28, "RPBE": 0.84}}, "from HCl, leaving H₂": {"static": {"r²SCAN": 1.37, "r²SCAN+rVV10": 1.2, "PBEsol": 1.21, "RPBE": 1.75}, "with zero-point energies": {"r²SCAN": 1.35, "r²SCAN+rVV10": 1.18, "PBEsol": 1.19, "RPBE": 1.72}}}, "agreement": "r²SCAN, r²SCAN+rVV10, PBEsol and RPBE put the static solution energy from Cl₂ gas from 0.23 to 0.84 eV, a spread of 152% of r²SCAN's value.", "log₁₀ of the solubility in this form": {"under Cl₂": {"100 °C": {"r²SCAN": -9.1, "r²SCAN+rVV10": -6.9, "PBEsol": -7.5, "RPBE": -15.1}, "400 °C": {"r²SCAN": -6.6, "r²SCAN+rVV10": -5.3, "PBEsol": -5.6, "RPBE": -9.9}, "800 °C": {"r²SCAN": -5.3, "r²SCAN+rVV10": -4.5, "PBEsol": -4.7, "RPBE": -7.4}}, "under HCl and H₂": {"100 °C": {"r²SCAN": -22.4, "r²SCAN+rVV10": -20.1, "PBEsol": -20.2, "RPBE": -27.5}, "400 °C": {"r²SCAN": -14.1, "r²SCAN+rVV10": -12.9, "PBEsol": -12.9, "RPBE": -16.9}, "800 °C": {"r²SCAN": -10.2, "r²SCAN+rVV10": -9.4, "PBEsol": -9.4, "RPBE": -12.0}}}, "r²SCAN's lowest form": {"form": "The guest is on a site of Pt, 0.59 Å from its centre. An atom of Pt (3.5 Å from the guest) lies off the sites, or shares one.", "guest's nearest atoms' distances, Å": {"Al": [2.59, 2.59, 2.59, 2.59, 3.18, 3.18, 3.18, 3.18]}, "guest's Bader charge, e": -1.09, "guest's Bader volume, Å³": 24.7, "quanta of the guest's vibrations, meV": [13, 13, 22], "relaxation volume, Å³": 18.4, "strain energy of the fixed cell, eV": 0.09, "atoms around the guest (x y z from it, Å)": "Al -1.11 1.65 1.65; Al -1.11 -1.65 1.65; Al -1.11 1.65 -1.65; Al -1.11 -1.65 -1.65; Al 2.20 1.62 1.62; Al 2.20 -1.62 1.62; Al 2.20 1.62 -1.62; Al 2.20 -1.62 -1.62; Pt 3.47 0.00 0.00"}}, "at the Al vacancy": {"lone vacancy's formation energy, eV": {"r²SCAN": 2.42, "r²SCAN+rVV10": 2.49, "PBEsol": 2.45, "RPBE": 2.06}, "solution energy, with the making of the vacancy, eV": {"from Cl₂ gas": {"static": {"r²SCAN": 2.18, "r²SCAN+rVV10": 2.05, "PBEsol": 1.96, "RPBE": 2.26}, "with zero-point energies": {"r²SCAN": 2.19, "r²SCAN+rVV10": 2.06, "PBEsol": 1.97, "RPBE": 2.27}}, "from HCl, leaving H₂": {"static": {"r²SCAN": 3.16, "r²SCAN+rVV10": 3.02, "PBEsol": 2.9, "RPBE": 3.17}, "with zero-point energies": {"r²SCAN": 3.13, "r²SCAN+rVV10": 2.99, "PBEsol": 2.88, "RPBE": 3.15}}}, "binding energy, eV": {"static": {"r²SCAN": 0.63, "r²SCAN+rVV10": 0.67, "PBEsol": 0.76, "RPBE": 0.63}, "with zero-point energies": {"r²SCAN": 0.63, "r²SCAN+rVV10": 0.67, "PBEsol": 0.76, "RPBE": 0.63}}, "agreement": "r²SCAN, r²SCAN+rVV10, PBEsol and RPBE put the static binding energy from 0.63 to 0.76 eV, a spread of 21% of r²SCAN's value.", "log₁₀ of the vacancies per host atom that would trap half of the guests": {"100 °C": {"r²SCAN": -8.1, "r²SCAN+rVV10": -8.7, "PBEsol": -9.9, "RPBE": -8.1}, "400 °C": {"r²SCAN": -4.3, "r²SCAN+rVV10": -4.6, "PBEsol": -5.3, "RPBE": -4.3}, "800 °C": {"r²SCAN": -2.6, "r²SCAN+rVV10": -2.8, "PBEsol": -3.2, "RPBE": -2.6}}, "in r²SCAN": {"form": "The guest is on a site of Al, 0.0 Å from its centre.", "guest's nearest atoms' distances, Å": {"Pt": [2.66, 2.66, 2.66, 2.66], "Al": [3.04, 3.04, 3.04, 3.04, 3.04, 3.04]}, "guest's Bader charge, e": -0.53, "guest's Bader volume, Å³": 19.3, "quanta of the guest's vibrations, meV": [17, 17, 17], "relaxation volume, Å³": 6.9, "strain energy of the fixed cell, eV": 0.01, "atoms around the guest (x y z from it, Å)": "Pt 1.54 1.54 1.54; Pt -1.54 -1.54 1.54; Pt 1.54 -1.54 -1.54; Pt -1.54 1.54 -1.54; Al 0.00 -3.04 0.00; Al 0.00 3.04 0.00; Al -3.04 0.00 0.00; Al 3.04 0.00 0.00; Al 0.00 0.00 -3.04; Al 0.00 0.00 3.04"}}, "at the Pt vacancy": {"lone vacancy's formation energy, eV": {"r²SCAN": 3.88, "r²SCAN+rVV10": 3.85, "PBEsol": 3.54, "RPBE": 3.51}, "solution energy, with the making of the vacancy, eV": {"from Cl₂ gas": {"static": {"r²SCAN": 2.08, "r²SCAN+rVV10": 1.95, "PBEsol": 1.91, "RPBE": 2.28}, "with zero-point energies": {"r²SCAN": 2.08, "r²SCAN+rVV10": 1.95, "PBEsol": 1.91, "RPBE": 2.28}}, "from HCl, leaving H₂": {"static": {"r²SCAN": 3.05, "r²SCAN+rVV10": 2.92, "PBEsol": 2.84, "RPBE": 3.19}, "with zero-point energies": {"r²SCAN": 3.02, "r²SCAN+rVV10": 2.88, "PBEsol": 2.81, "RPBE": 3.16}}}, "binding energy, eV": {"static": {"r²SCAN": 2.2, "r²SCAN+rVV10": 2.14, "PBEsol": 1.91, "RPBE": 2.07}, "with zero-point energies": {"r²SCAN": 2.2, "r²SCAN+rVV10": 2.14, "PBEsol": 1.91, "RPBE": 2.08}}, "agreement": "r²SCAN, r²SCAN+rVV10, PBEsol and RPBE put the static binding energy from 1.91 to 2.20 eV, a spread of 13% of r²SCAN's value.", "log₁₀ of the vacancies per host atom that would trap half of the guests": {"100 °C": {"r²SCAN": -29.8, "r²SCAN+rVV10": -29.0, "PBEsol": -25.9, "RPBE": -28.1}, "400 °C": {"r²SCAN": -16.6, "r²SCAN+rVV10": -16.1, "PBEsol": -14.4, "RPBE": -15.7}, "800 °C": {"r²SCAN": -10.5, "r²SCAN+rVV10": -10.2, "PBEsol": -9.1, "RPBE": -9.9}}, "in r²SCAN": {"form": "The guest is on a site of Pt, 0.0 Å from its centre.", "guest's nearest atoms' distances, Å": {"Al": [2.87, 2.87, 2.87, 2.87, 2.87, 2.87, 2.87, 2.87]}, "guest's Bader charge, e": -1.07, "guest's Bader volume, Å³": 25.9, "quanta of the guest's vibrations, meV": [11, 11, 11], "relaxation volume, Å³": 14.6, "strain energy of the fixed cell, eV": 0.06, "atoms around the guest (x y z from it, Å)": "Al -1.66 -1.66 -1.66; Al -1.66 1.66 -1.66; Al 1.66 -1.66 -1.66; Al 1.66 1.66 -1.66; Al -1.66 -1.66 1.66; Al -1.66 1.66 1.66; Al 1.66 -1.66 1.66; Al 1.66 1.66 1.66"}}}, "notes_on_the_results": {"doubts": ["In the lowest interstitial at least one of the host's atoms has left its own site, which may take a high barrier. The values assume that such an atom stays near, though it may go off altogether and leave the guest with a vacancy. By the quicker settings, the guest in the undisturbed crystal lies about 2.8 eV higher, and would have a higher solution energy, a stronger binding to vacancies and perhaps a lower barrier, by up to that much."]}, "run_times": ["a perfect crystal, relaxed in r²SCAN in VASP, 4 runs (1 to 3 atoms): 50 to 246 s each on 32 vCPUs (AMD EPYC).", "a perfect crystal, relaxed in PBEsol in VASP, 3 runs (1 to 3 atoms): 27 to 56 s each on 32 vCPUs (AMD EPYC).", "a perfect crystal, relaxed in RPBE in VASP, 3 runs (1 to 3 atoms): 27 to 145 s each on 32 vCPUs (AMD EPYC).", "a perfect crystal, relaxed in r²SCAN+rVV10 in VASP, 3 runs (1 to 3 atoms): 52 to 120 s each on 32 vCPUs (AMD EPYC).", "a reference gas, relaxed in r²SCAN in VASP, with its vibrations, 3 runs (2 atoms): 197 to 272 s each on 16 vCPUs (AMD EPYC).", "a reference gas, relaxed in PBEsol in VASP, with its vibrations, 3 runs (2 atoms): 118 to 195 s each on 16 vCPUs (AMD EPYC).", "a reference gas, relaxed in RPBE in VASP, with its vibrations, 3 runs (2 atoms): 90 to 118 s each on 16 vCPUs (AMD EPYC).", "a reference gas, relaxed in r²SCAN+rVV10 in VASP, with its vibrations, 3 runs (2 atoms): 550 to 918 s each on 16 vCPUs (AMD EPYC).", "single points in r²SCAN and r²SCAN+rVV10 in VASP, with Bader charges by critic2, and r²SCAN's levels on the fine mesh, 10 runs (95 to 97 atoms): 759 to 2,922 s each on 32 vCPUs (AMD EPYC, Intel Xeon).", "a PBEsol single point in VASP, on the coarse mesh, 10 runs (95 to 97 atoms): 225 to 458 s each on 16 vCPUs (AMD EPYC, Intel Xeon).", "a RPBE single point in VASP, on the coarse mesh, 10 runs (95 to 97 atoms): 274 to 400 s each on 16 vCPUs (AMD EPYC, Intel Xeon).", "a search for forms and paths with the learned potential PET-OMat-S 1.0, which only proposes structures (97 atoms): 917 s on 8 vCPUs (Intel Xeon).", "a search for forms and paths with the learned potential PET-MAD-S 1.6, which only proposes structures (97 atoms): 857 s on 8 vCPUs (Intel Xeon).", "the choice of the next runs, with any further paths from the learned potential PET-OMat-S 1.0, 14 runs: 3 to 200 s each on 4 vCPUs (AMD EPYC).", "a r²SCAN single point in VASP, to screen a proposed structure, 51 runs (97 atoms): 197 to 489 s each on 16 vCPUs (AMD EPYC, Intel Xeon).", "a r²SCAN relaxation in VASP, with the guest's force constants, 9 runs (96 to 97 atoms): 941 to 1,681 s each on 32 vCPUs (AMD EPYC).", "a r²SCAN search for a saddle in VASP, with the guest's force constants and a descent to its ends, 11 runs (97 atoms): 1,010 to 15,520 s each on 32 vCPUs (AMD EPYC, Intel Xeon).", "a r²SCAN search for a saddle in VASP, from an elastic band, with the guest's force constants and a descent to its ends (97 atoms): 3,710 s on 32 vCPUs (Intel Xeon).", "PBEsol single points in VASP, with and without spin, 4 runs (96 to 97 atoms): 491 to 1,121 s each on 16 vCPUs (AMD EPYC, Intel Xeon).", "a search for single sites' forms with the learned potential PET-MAD-S 1.6, which only proposes structures, 2 runs (95 atoms): 492 to 500 s each on 4 vCPUs (AMD EPYC).", "a search for single sites' forms with the learned potential PET-OMat-S 1.0, which only proposes structures, 2 runs (95 atoms): 286 to 369 s each on 4 vCPUs (AMD EPYC).", "a r²SCAN relaxation in VASP, 2 runs (95 atoms): 400 to 449 s each on 32 vCPUs (AMD EPYC).", "a search for the guest's forms at a vacancy with the learned potential PET-OMat-S 1.0, which only proposes structures, 4 runs (96 atoms): 86 to 179 s each on 8 vCPUs (AMD EPYC, Intel Xeon).", "a search for the guest's forms at a vacancy with the learned potential PET-MAD-S 1.6, which only proposes structures, 2 runs (96 atoms): 122 to 192 s each on 8 vCPUs (AMD EPYC, Intel Xeon)."]}